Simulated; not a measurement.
{"material": "R-3m YOF(0001) on R3m MoS₂(0001)", "family": "junctions of semiconductors and insulators", "design": {"substrate": "MoS2 R3m", "film": "YOF", "fit": 1}, "method": "One abrupt interface between two stoichiometric slabs in vacuum, at 0 K, with the film strained to the substrate. Each crystal was relaxed beforehand in r²SCAN+rVV10 in VASP. The learned potential PET-MAD ranked its faces and endings, and with D3 chose the arrangement, and but for a ferromagnet set the film's thinning and inner displacements and each slab's far face, which DFT holds as they are. r²SCAN+rVV10 in our DFT code (PAW, 480 eV, dipole correction) relaxed up to 6 Å on each side of the interface, and the same atoms of each slab alone, for up to three pairs of endings. The values are those of the pair with the highest work of separation less what its two cuts cost in the potential. Band edges are those of the unstrained bulk crystals in HSE06, plus any spin–orbit shift from r²SCAN in VASP, lined up by the atoms' potentials in each slab's middle, and followed to the interface along any field there.", "check_against_measurements": {"summary": "The valence offsets were compared with published measurements on 103 pairs, whatever face was measured, and the conduction offsets on 40, many of them derived from measured gaps. They were 0.91 and 0.93 eV off (root mean square). Half of the valence offsets were within 0.38 eV, but 19 missed by over 1 eV, and the worst by 3.9 eV. Sorted afterwards, those with a face that is said to be made neutral by a partly filled plane, or with a warning of a field, did no better than predicting no change, and those with a gap of over 6 eV were about 1.2 eV off. The work and the dipole are unchecked. About a fifth of the library was added after this comparison: most of its magnets, ordered alloys and semimetals, every crystal of over 24 atoms, and those with Pr, Nd or a noble gas.", "properties": {"valence offset": {"bar": "missed, with a mean error in a change of 0.92 eV, against a bar of 0.35 and 1.76 for predicting no change", "least_change_taken_as_resolved": "0.95 eV"}, "conduction offset": {"bar": "missed, with a mean error in a change of 0.70 eV, against a bar of 0.35 and 1.42 for predicting no change", "least_change_taken_as_resolved": "0.95 eV"}}}, "known_limit": "Our DFT code often warns that a k-mesh, which is shifted off Γ, lacks the crystal's symmetry. For 107 bulk crystals with that warning, the HSE06 gaps were within 0.1 eV of VASP's. Its effect on the slabs is untested.", "warnings": ["Nothing tests whether the two crystals would react, or whether this interface could be grown. Other faces, endings or oxygen contents can give very different values."], "substrate": {"formula": "MoS2", "space_group": "R3m", "lattice_lengths_A": [3.178, 3.178, 18.608], "face": "(0001)", "cells_in_the_ending": 1, "outer_planes_before_relaxing": "S, Mo at 1.6 Å", "hse06_gap_eV": 1.41, "spin_orbit_coupling_included": true, "bare_ionisation_energy_eV": 5.74, "bare_electron_affinity_eV": 4.32}, "film": {"formula": "YOF", "space_group": "R-3m", "lattice_lengths_A": [3.786, 3.786, 18.832], "face": "(0001)", "cells_in_the_ending": 1, "outer_planes_before_relaxing": "F, Y at 1.0 Å, O at 1.6 Å", "hse06_gap_eV": 6.66, "spin_orbit_coupling_included": true, "bare_ionisation_energy_eV": 7.69, "bare_electron_affinity_eV": 1.03}, "fit": "3 cells of YOF(0001) on 4 of MoS₂(0001), with [1-100] along [1-210], in 35.0 Å² and 102 atoms; the film is strained by −3.1% and −3.1% in the plane and +3.3% along its normal", "values": {"valence_offset_eV": -1.98, "conduction_offset_eV": 3.27, "work_of_separation_J_per_m2": 0.27, "shortest_distance_across_A": 3.0, "interface_dipole_eV": -0.03, "alignment": "straddling (type I), with the lower conduction edge in MoS₂ and the higher valence edge in MoS₂"}, "standard_errors": {}, "definitions": {"valence_offset_eV": "The film's valence edge less the substrate's.", "conduction_offset_eV": "The film's conduction edge less the substrate's.", "work_of_separation_J_per_m2": "The energy to part the interface into two relaxed slabs, with the film still strained.", "shortest_distance_across_A": "The shortest distance between an atom of the substrate and one of the film.", "interface_dipole_eV": "How far joining raises the film's levels against the substrate's, from where a common vacuum level puts them."}, "search": ["the learned potential PET-MAD, with D3's dispersion, relaxed 32 placings, and has a work of separation of 0.31 J/m² for this one", "MoS₂ ends, before relaxing and in one cell of its face, in S, Mo at 1.6 Å", "YOF ends, before relaxing and in one cell of its face, in F, Y at 1.0 Å, O at 1.6 Å"], "other_endings": [], "bonding": "shortest distance across 3.00 Å (F–S, the film's atom first); contacts within 1.17 times their covalent radii and 0.7 Å of both atoms' shortest: none", "structure": {"cell_A": [[6.355, 0.0, 0.0], [-3.178, 5.504, 0.0], [0.0, 0.0, 56.0]], "symbols": "S Mo S S Mo S S Mo S S Mo S S Mo S S Mo S S Mo S S Mo S S Mo S S Mo S S Mo S S Mo S S Mo S S Mo S S Mo S S Mo S F Y O O Y F F Y O O Y F F Y O O Y F F Y O O Y F F Y O O Y F F Y O O Y F F Y O O Y F F Y O O Y F F Y O O Y F", "substrate_atoms": 48, "positions_from_the_learned_potential_A": [[1.59, 0.93, 6.73], [1.59, 2.76, 8.29], [1.59, 0.93, 9.84], [-0.0, 0.0, 12.88], [-0.0, 1.83, 14.43], [0.0, 0.0, 15.99], [-0.0, 1.83, 19.08], [1.59, 0.92, 20.63], [0.0, 1.83, 22.19], [1.59, 0.93, 25.19], [1.59, 2.76, 26.74], [1.58, 0.93, 28.3], [-0.0, 3.68, 6.73], [3.18, 0.01, 8.29], [-0.0, 3.68, 9.84], [4.77, 2.75, 12.88], [-1.59, 4.59, 14.43], [-1.59, 2.75, 15.99], [-1.59, 4.59, 19.08], [-0.0, 3.67, 20.63], [-1.59, 4.59, 22.19], [0.0, 3.69, 25.19], [3.18, 0.02, 26.75], [0.01, 3.69, 28.29], [4.76, 0.93, 6.73], [-1.59, 2.76, 8.29], [4.76, 0.93, 9.84], [3.18, 0.0, 12.88], [3.18, 1.83, 14.43], [3.18, 0.0, 15.99], [3.18, 1.83, 19.08], [4.77, 0.92, 20.63], [3.18, 1.83, 22.19], [4.77, 0.93, 25.2], [-1.58, 2.76, 26.75], [4.77, 0.93, 28.31], [3.18, 3.68, 6.73], [-0.0, 0.01, 8.29], [3.18, 3.68, 9.84], [1.59, 2.75, 12.88], [1.59, 4.59, 14.43], [1.59, 2.75, 15.99], [1.59, 4.59, 19.08], [3.18, 3.67, 20.63], [1.59, 4.59, 22.19], [3.18, 3.68, 25.19], [0.0, 0.01, 26.75], [3.18, 3.67, 28.3], [-1.56, 4.72, 49.27], [-0.5, 2.88, 48.14], [0.56, 4.72, 47.53], [-0.5, 2.89, 45.83], [0.56, 1.05, 45.23], [-1.56, 4.72, 44.12], [3.74, 2.89, 42.76], [-1.56, 4.72, 41.66], [-0.5, 2.89, 41.06], [-1.56, 4.72, 39.33], [-0.5, 2.89, 38.73], [0.56, 4.72, 37.64], [-0.5, 2.89, 36.24], [0.56, 1.05, 35.15], [-1.56, 4.72, 34.54], [3.73, 2.89, 32.84], [-1.56, 4.72, 32.23], [-0.51, 2.87, 31.12], [4.8, 1.05, 49.27], [2.68, 4.72, 48.14], [0.56, 1.05, 47.53], [2.68, 4.72, 45.83], [3.74, 2.89, 45.23], [4.79, 1.05, 44.12], [0.56, 4.72, 42.76], [4.79, 1.05, 41.66], [2.68, 4.72, 41.06], [4.79, 1.05, 39.33], [2.68, 4.72, 38.73], [0.56, 1.05, 37.64], [2.68, 4.72, 36.24], [3.74, 2.88, 35.15], [4.8, 1.05, 34.54], [0.56, 4.71, 32.84], [4.8, 1.05, 32.23], [2.67, 4.73, 31.12], [1.62, 2.89, 49.27], [2.68, 1.05, 48.14], [3.74, 2.88, 47.53], [2.68, 1.05, 45.83], [0.56, 4.72, 45.23], [1.62, 2.89, 44.12], [0.56, 1.05, 42.76], [1.62, 2.89, 41.66], [2.68, 1.05, 41.06], [1.62, 2.89, 39.33], [2.68, 1.05, 38.73], [3.74, 2.89, 37.64], [2.68, 1.05, 36.24], [0.56, 4.72, 35.15], [1.62, 2.88, 34.54], [0.56, 1.05, 32.84], [1.62, 2.88, 32.23], [2.69, 1.06, 31.12]], "relaxed_positions_A": [[1.59, 0.93, 6.73], [1.59, 2.76, 8.29], [1.59, 0.93, 9.84], [0.0, 0.0, 12.88], [0.0, 1.83, 14.43], [0.0, 0.0, 15.99], [0.0, 1.83, 19.08], [1.59, 0.92, 20.63], [0.0, 1.83, 22.19], [1.59, 0.93, 25.21], [1.59, 2.76, 26.76], [1.58, 0.93, 28.31], [-0.0, 3.68, 6.73], [3.18, 0.01, 8.29], [-0.0, 3.68, 9.84], [4.77, 2.75, 12.88], [-1.59, 4.59, 14.43], [-1.59, 2.75, 15.99], [-1.59, 4.59, 19.08], [0.0, 3.67, 20.63], [-1.59, 4.59, 22.19], [0.0, 3.68, 25.21], [3.18, 0.02, 26.76], [0.01, 3.69, 28.31], [4.76, 0.93, 6.73], [-1.59, 2.76, 8.29], [4.76, 0.93, 9.84], [3.18, 0.0, 12.88], [3.18, 1.83, 14.43], [3.18, 0.0, 15.99], [3.18, 1.83, 19.08], [4.77, 0.92, 20.63], [3.18, 1.83, 22.19], [4.77, 0.93, 25.21], [-1.58, 2.76, 26.76], [4.77, 0.93, 28.32], [3.18, 3.68, 6.73], [-0.0, 0.01, 8.29], [3.18, 3.68, 9.84], [1.59, 2.75, 12.88], [1.59, 4.59, 14.43], [1.59, 2.75, 15.99], [1.59, 4.59, 19.08], [3.18, 3.67, 20.63], [1.59, 4.59, 22.19], [3.18, 3.68, 25.21], [-0.0, 0.01, 26.76], [3.18, 3.67, 28.31], [-1.56, 4.72, 49.25], [-0.5, 2.88, 48.13], [0.56, 4.72, 47.51], [-0.5, 2.88, 45.82], [0.56, 1.05, 45.21], [-1.56, 4.72, 44.1], [3.74, 2.88, 42.74], [-1.56, 4.72, 41.64], [-0.5, 2.89, 41.04], [-1.56, 4.72, 39.32], [-0.5, 2.89, 38.72], [0.56, 4.72, 37.62], [-0.5, 2.89, 36.25], [0.56, 1.05, 35.15], [-1.56, 4.72, 34.55], [3.73, 2.89, 32.86], [-1.56, 4.72, 32.25], [-0.51, 2.87, 31.14], [4.8, 1.05, 49.25], [2.68, 4.72, 48.13], [0.56, 1.05, 47.51], [2.68, 4.72, 45.82], [3.74, 2.89, 45.21], [4.79, 1.05, 44.1], [0.56, 4.72, 42.74], [4.79, 1.05, 41.64], [2.68, 4.72, 41.04], [4.79, 1.05, 39.32], [2.68, 4.72, 38.72], [0.56, 1.05, 37.62], [2.67, 4.72, 36.25], [3.73, 2.89, 35.15], [4.79, 1.05, 34.54], [0.55, 4.72, 32.86], [4.79, 1.05, 32.24], [2.67, 4.73, 31.14], [1.62, 2.89, 49.25], [2.68, 1.05, 48.13], [3.74, 2.88, 47.51], [2.68, 1.05, 45.82], [0.56, 4.72, 45.21], [1.62, 2.88, 44.1], [0.56, 1.05, 42.74], [1.62, 2.89, 41.64], [2.68, 1.05, 41.04], [1.62, 2.88, 39.32], [2.68, 1.05, 38.72], [3.74, 2.88, 37.62], [2.68, 1.05, 36.25], [0.56, 4.72, 35.15], [1.62, 2.89, 34.55], [0.56, 1.05, 32.86], [1.62, 2.89, 32.25], [2.69, 1.05, 31.14]], "largest_force_eV_per_A": 0.018}, "notes_on_the_results": {"warnings": ["In the slab of YOF, the elements' potentials have shifted from the bulk's by amounts that differ by 0.32 eV, and their mean places its edges."]}, "run_times": ["structure search with the learned potential PET-MAD and D3 (102 atoms): 160 s on 16 vCPUs (AMD EPYC).", "r²SCAN+rVV10 potentials and edges of a bulk crystal in our DFT code, 2 runs (3 to 6 atoms): 9 to 11 s each on 16 vCPUs (AMD EPYC).", "HSE06 band edges of a bulk crystal in our DFT code, 2 runs (3 to 6 atoms): 9 to 17 s each on 16 vCPUs (AMD EPYC).", "r²SCAN+rVV10 relaxation of a slab in our DFT code, 3 runs (48 to 102 atoms): 27 to 292 s each on 16 vCPUs (AMD EPYC, Intel Xeon).", "r²SCAN+rVV10 single point of a slab in our DFT code, 3 runs (48 to 102 atoms): 23 to 77 s each on 16 vCPUs (AMD EPYC, Intel Xeon)."]}